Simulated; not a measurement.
{"series": "Reactions of MoHCp(CO)3 in the gas: exchange at Mo–H", "what_changes": "the other molecule", "about": "These values are gathered from the members' own records, and the series may have further members that aren't given here. A pair of members is compared in the methods that have both. The methods disagree on it if two put it in opposite orders, each by more than any stated margin, and it's otherwise too close to tell if one is within that margin. Signs are counted likewise. A percentage is null where the mean size is within the margin. Agreement between methods doesn't show that they're right.", "quantities": [{"quantity": "the reaction's enthalpy at 298 K, in kJ/mol", "methods_and_checks": ["Single points in def2-TZVPD in PySCF, on ωB97X-D3(BJ) structures (or in a few cases ωB97X-V's) that the learned potential OrbMol-v2 proposed, with harmonic thermal terms. Each is one reaction of free molecules in the gas, which was listed by rule, and the pair may react faster in another way. Against measurements on small molecules, ωB97M-V missed three of our five marks. Its reaction enthalpies are off by 7 kJ/mol on average (8%) in 27 cases with no transition metal, which passed, and by 20 (24%) in 14 with one, which missed. Its 16 rates of abstraction are off threefold on average, which passed. Its 12 other rates are off twentyfold, and their changes between like cases by 106%, which missed. The worst are its only two of transition metals: Ti(NMe2)4 with NH3 is ten million times too slow, for no known reason, and Fe(CO)4 with H2, which changes spin, 20,000 times too fast. Its 20 activation energies are off by 7 kJ/mol (42%), which missed. In that order CCSD(T), which lacks that Ti case, is off by 6%, 16%, elevenfold, eightfold and 21%. Four more cases have no calculated rate. Nearly all the rates are of silanes and germanes, and none is of Mo, W, Ru, Rh or Ir, nor of an exchange between centres, a silylation, an addition to an oxo or a transfer of O."], "members": [{"member": "MoHCp(CO)3 + Al(CH3)3 → Mo(CH3)Cp(CO)3 + AlH(CH3)2 (Cp is cyclopentadienyl, C5H5)", "ωB97M-V": 82.6, "PW6B95-D3(BJ)": 80.1, "PBE0-D3(BJ)": 85.6, "r²SCAN-D4": 83.3}, {"member": "MoHCp(CO)3 + AlCl3 → MoCpCl(CO)3 + AlHCl2 (Cp is cyclopentadienyl, C5H5)", "ωB97M-V": 104.6, "PW6B95-D3(BJ)": 104.7, "PBE0-D3(BJ)": 114.4, "r²SCAN-D4": 116.7}, {"member": "MoHCp(CO)3 + CH3OH → Mo(CH3O)Cp(CO)3 + H2 (Cp is cyclopentadienyl, C5H5)", "ωB97M-V": 61.4, "PW6B95-D3(BJ)": 58.9, "PBE0-D3(BJ)": 74.1, "r²SCAN-D4": 51.4}, {"member": "MoHCp(CO)3 + HCOOH → Mo(HCOO)Cp(CO)3 + H2 (Cp is cyclopentadienyl, C5H5)", "ωB97M-V": 12.8, "PW6B95-D3(BJ)": 13.1, "PBE0-D3(BJ)": 31.9, "r²SCAN-D4": 12.5}, {"member": "MoHCp(CO)3 + HCl → MoCpCl(CO)3 + H2 (Cp is cyclopentadienyl, C5H5)", "ωB97M-V": -27.4, "PW6B95-D3(BJ)": -29.7, "PBE0-D3(BJ)": -16.8, "r²SCAN-D4": -24.5}, {"member": "MoHCp(CO)3 + HI → MoCpI(CO)3 + H2 (Cp is cyclopentadienyl, C5H5)", "ωB97M-V": -62.7, "PW6B95-D3(BJ)": -69.9, "PBE0-D3(BJ)": -60.6, "r²SCAN-D4": -59.8}, {"member": "MoHCp(CO)3 + N2H4 → Mo(NH2NH)Cp(CO)3 + H2 (Cp is cyclopentadienyl, C5H5)", "note": "Its own record has doubts.", "ωB97M-V": 79.2, "PW6B95-D3(BJ)": 73.9, "PBE0-D3(BJ)": 84.1, "r²SCAN-D4": 63.4}, {"member": "MoHCp(CO)3 + Si2H6 → Mo(SiH3)Cp(CO)3 + SiH4 (Cp is cyclopentadienyl, C5H5)", "ωB97M-V": -43.9, "PW6B95-D3(BJ)": -45.1, "PBE0-D3(BJ)": -39.5, "r²SCAN-D4": -39.0}, {"member": "MoHCp(CO)3 + SiH2Cl2 → MoCpCl(CO)3 + SiH3Cl (Cp is cyclopentadienyl, C5H5)", "note": "Its own record has doubts.", "ωB97M-V": 54.8, "PW6B95-D3(BJ)": 54.0, "PBE0-D3(BJ)": 64.1, "r²SCAN-D4": 63.3}, {"member": "MoHCp(CO)3 + SiH3N(CH3)2 → Mo(N(CH3)2)Cp(CO)3 + SiH4 (Cp is cyclopentadienyl, C5H5)", "note": "Its own record has doubts.", "ωB97M-V": 124.8, "PW6B95-D3(BJ)": 115.6, "PBE0-D3(BJ)": 123.5, "r²SCAN-D4": 109.7}, {"member": "MoHCp(CO)3 + SiH4 → Mo(SiH3)Cp(CO)3 + H2 (Cp is cyclopentadienyl, C5H5)", "note": "Its own record has doubts.", "ωB97M-V": -25.5, "PW6B95-D3(BJ)": -34.2, "PBE0-D3(BJ)": -34.8, "r²SCAN-D4": -32.5}, {"member": "MoHCp(CO)3 + Zn(C2H5)2 → Mo(C2H5)Cp(CO)3 + ZnH(C2H5) (Cp is cyclopentadienyl, C5H5)", "note": "Its own record has doubts.", "ωB97M-V": 53.5, "PW6B95-D3(BJ)": 52.8, "PBE0-D3(BJ)": 57.7, "r²SCAN-D4": 52.6}], "agreement": {"margin": 4.0, "all methods": {"on_each_member's_sign": {"agree": 12, "disagree": 0}, "on_each_pair's_order": {"agree": 59, "disagree": 2, "too_close_to_tell": 5}}, "PW6B95-D3(BJ) against ωB97M-V": {"on_each_member's_sign": {"agree": 12, "disagree": 0}, "on_each_pair's_order": {"agree": 63, "disagree": 0, "too_close_to_tell": 3}, "mean_difference": -3.33, "mean_absolute_difference_as_percent_of_the_mean_size": 5.6, "mean_absolute_difference_in_changes_between_members_as_percent_of_their_mean_size": 5.3}, "PBE0-D3(BJ) against ωB97M-V": {"on_each_member's_sign": {"agree": 12, "disagree": 0}, "on_each_pair's_order": {"agree": 63, "disagree": 0, "too_close_to_tell": 3}, "mean_difference": 5.79, "mean_absolute_difference_as_percent_of_the_mean_size": 12.4, "mean_absolute_difference_in_changes_between_members_as_percent_of_their_mean_size": 11.3}, "r²SCAN-D4 against ωB97M-V": {"on_each_member's_sign": {"agree": 12, "disagree": 0}, "on_each_pair's_order": {"agree": 59, "disagree": 2, "too_close_to_tell": 5}, "mean_difference": -1.42, "mean_absolute_difference_as_percent_of_the_mean_size": 11.1, "mean_absolute_difference_in_changes_between_members_as_percent_of_their_mean_size": 14.2}}}, {"quantity": "the enthalpy of the fastest path's highest saddle over the free reactants at 298 K, in kJ/mol", "methods_and_checks": ["Single points in def2-TZVPD in PySCF, on ωB97X-D3(BJ) structures (or in a few cases ωB97X-V's) that the learned potential OrbMol-v2 proposed, with harmonic thermal terms. Each is one reaction of free molecules in the gas, which was listed by rule, and the pair may react faster in another way. Against measurements on small molecules, ωB97M-V missed three of our five marks. Its reaction enthalpies are off by 7 kJ/mol on average (8%) in 27 cases with no transition metal, which passed, and by 20 (24%) in 14 with one, which missed. Its 16 rates of abstraction are off threefold on average, which passed. Its 12 other rates are off twentyfold, and their changes between like cases by 106%, which missed. The worst are its only two of transition metals: Ti(NMe2)4 with NH3 is ten million times too slow, for no known reason, and Fe(CO)4 with H2, which changes spin, 20,000 times too fast. Its 20 activation energies are off by 7 kJ/mol (42%), which missed. In that order CCSD(T), which lacks that Ti case, is off by 6%, 16%, elevenfold, eightfold and 21%. Four more cases have no calculated rate. Nearly all the rates are of silanes and germanes, and none is of Mo, W, Ru, Rh or Ir, nor of an exchange between centres, a silylation, an addition to an oxo or a transfer of O."], "members": [{"member": "MoHCp(CO)3 + Al(CH3)3 → Mo(CH3)Cp(CO)3 + AlH(CH3)2 (Cp is cyclopentadienyl, C5H5)", "ωB97M-V": 167.7, "PW6B95-D3(BJ)": 154.1, "PBE0-D3(BJ)": 169.1, "r²SCAN-D4": 165.4}, {"member": "MoHCp(CO)3 + AlCl3 → MoCpCl(CO)3 + AlHCl2 (Cp is cyclopentadienyl, C5H5)", "ωB97M-V": 64.9, "PW6B95-D3(BJ)": 59.7, "PBE0-D3(BJ)": 70.2, "r²SCAN-D4": 72.8}, {"member": "MoHCp(CO)3 + HCOOH → Mo(HCOO)Cp(CO)3 + H2 (Cp is cyclopentadienyl, C5H5)", "ωB97M-V": 162.9, "PW6B95-D3(BJ)": 159.6, "PBE0-D3(BJ)": 174.4, "r²SCAN-D4": 160.1}, {"member": "MoHCp(CO)3 + HCl → MoCpCl(CO)3 + H2 (Cp is cyclopentadienyl, C5H5)", "ωB97M-V": 141.9, "PW6B95-D3(BJ)": 133.4, "PBE0-D3(BJ)": 142.4, "r²SCAN-D4": 134.2}, {"member": "MoHCp(CO)3 + N2H4 → Mo(NH2NH)Cp(CO)3 + H2 (Cp is cyclopentadienyl, C5H5)", "note": "Its own record has doubts.", "ωB97M-V": 244.2, "PW6B95-D3(BJ)": 235.4, "PBE0-D3(BJ)": 234.4, "r²SCAN-D4": 213.4}, {"member": "MoHCp(CO)3 + Si2H6 → Mo(SiH3)Cp(CO)3 + SiH4 (Cp is cyclopentadienyl, C5H5)", "ωB97M-V": 273.1, "PW6B95-D3(BJ)": 244.5, "PBE0-D3(BJ)": 253.3, "r²SCAN-D4": 253.2}, {"member": "MoHCp(CO)3 + SiH2Cl2 → MoCpCl(CO)3 + SiH3Cl (Cp is cyclopentadienyl, C5H5)", "note": "Its own record has doubts.", "ωB97M-V": 149.6, "PW6B95-D3(BJ)": 140.9, "PBE0-D3(BJ)": 152.9, "r²SCAN-D4": 157.1}, {"member": "MoHCp(CO)3 + SiH3N(CH3)2 → Mo(N(CH3)2)Cp(CO)3 + SiH4 (Cp is cyclopentadienyl, C5H5)", "note": "Its own record has doubts.", "ωB97M-V": 242.4, "PW6B95-D3(BJ)": 228.9, "PBE0-D3(BJ)": 233.0, "r²SCAN-D4": 222.3}, {"member": "MoHCp(CO)3 + SiH4 → Mo(SiH3)Cp(CO)3 + H2 (Cp is cyclopentadienyl, C5H5)", "note": "Its own record has doubts.", "ωB97M-V": 191.7, "PW6B95-D3(BJ)": 182.9, "PBE0-D3(BJ)": 172.2, "r²SCAN-D4": 171.9}, {"member": "MoHCp(CO)3 + Zn(C2H5)2 → Mo(C2H5)Cp(CO)3 + ZnH(C2H5) (Cp is cyclopentadienyl, C5H5)", "note": "Its own record has doubts.", "ωB97M-V": 189.0, "PW6B95-D3(BJ)": 171.2, "PBE0-D3(BJ)": 180.9, "r²SCAN-D4": 162.0}], "agreement": {"margin": 4.0, "all methods": {"on_each_member's_sign": {"agree": 10, "disagree": 0}, "on_each_pair's_order": {"agree": 37, "disagree": 3, "too_close_to_tell": 5}}, "PW6B95-D3(BJ) against ωB97M-V": {"on_each_member's_sign": {"agree": 10, "disagree": 0}, "on_each_pair's_order": {"agree": 42, "disagree": 1, "too_close_to_tell": 2}, "mean_difference": -11.7, "mean_absolute_difference_as_percent_of_the_mean_size": 6.4, "mean_absolute_difference_in_changes_between_members_as_percent_of_their_mean_size": 11.3}, "PBE0-D3(BJ) against ωB97M-V": {"on_each_member's_sign": {"agree": 10, "disagree": 0}, "on_each_pair's_order": {"agree": 40, "disagree": 1, "too_close_to_tell": 4}, "mean_difference": -4.46, "mean_absolute_difference_as_percent_of_the_mean_size": 4.8, "mean_absolute_difference_in_changes_between_members_as_percent_of_their_mean_size": 17.8}, "r²SCAN-D4 against ωB97M-V": {"on_each_member's_sign": {"agree": 10, "disagree": 0}, "on_each_pair's_order": {"agree": 40, "disagree": 0, "too_close_to_tell": 5}, "mean_difference": -11.5, "mean_absolute_difference_as_percent_of_the_mean_size": 8.0, "mean_absolute_difference_in_changes_between_members_as_percent_of_their_mean_size": 23.5}}}]}